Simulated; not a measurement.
{"title": "F dissolved in Pd, between its sites and at its vacancies", "series": ["F in elemental metals, at vacancies", "F in elemental metals, between the sites", "Light impurities in Pd, at vacancies", "Light impurities in Pd, between the sites"], "method": "Plane-wave PAW DFT in VASP 6.6.1, in a neutral periodic cell of the ideal crystal, of fixed size, with no spin–orbit coupling. The supercells have no spin, though PBEsol tested the guest's main structures for a moment. The learned potentials PET-OMat-S 1.0 and PET-MAD-S 1.6 proposed structures and shaped the optimiser's steps, and give none of the values. r²SCAN relaxed them with quicker settings: a coarse 2×2×2 k-mesh, a smearing of 0.2 eV, a cutoff of 400 eV, and softer PAW datasets, some with fewer semicore shells. Those also gave the guest's force constants, by central differences with the host held still. Its final energies are single points at 500 eV, with the recommended or harder datasets, on a 5×5×5 mesh in the coarse mesh's density (Harris's energy), extrapolated from a smearing of 0.1 eV to none. For those each structure was given any symmetry that it had within 0.1 Å, and stretched to those datasets' lattice, which was relaxed at 800 eV. r²SCAN+rVV10, PBEsol and RPBE gave single points at those structures on the coarse mesh, stretched to each one's own lattice (for r²SCAN+rVV10 only to first order, by the pressure), and take r²SCAN's correction for the mesh and its force constants. Each relaxed its own gases and elements.", "search": "Each potential relaxed the guest from starts all over the crystal and within 2.8 Å of each vacancy, and shook the lowest forms. r²SCAN screened the unlike low ones by single points, and relaxed the likeliest. A lower form can be missed, and the guest meets no other defect or guest. Twenty random cases were searched again, harder and from another seed but with the same potentials. They gave no lower interstitial, and one trap that was 0.04 eV lower. ", "definitions": "A solution energy is that of putting one guest atom in the crystal, in the lowest form found, and is positive where that costs energy. It's static unless it has the zero-point energies, of the guest and the gas alone. At a vacancy the guest may take the empty site or lie beside it, and the removed atom joins the host. A binding energy is that gained when an interstitial guest meets a vacancy that is already there. A solubility is the guests per host atom in equilibrium with 1 bar of each named gas, for an ideal gas and guests that don't meet. Above about −2 it only says how far the guest's activity must fall for the solution to be dilute, and any compound that the guest forms with the host would cap it. Values at a temperature count the guest's own harmonic vibrations and its equivalent places, but not the host's vibrations, expansion, melting or changes of phase, which can be worth a decade or two. A relaxation volume is the defect's swelling of the crystal at a fixed shape: the rise in the cell's pressure times its volume, over the bulk modulus for an even scaling of the perfect crystal. A free crystal's can differ much where the crystal is anisotropic or its atoms shift under pressure, and a small one even in sign. The strain energy is roughly what the even swelling would release, and hasn't been taken off.", "known_errors": "We found no sound measurement for this sort of guest and host, so these values are unchecked. In tests, a still finer mesh moved solution and binding energies by up to 0.07 eV (6%) in eight cases, harder datasets at 600 eV by up to 0.04 eV (1%) in six, and a self-consistent density moved five solution energies by up to 0.03 eV (1%). Seventeen metals' vacancies were within 3% of a second program's. The fine mesh's own correction can be 0.6 eV (20 to 60%), so the other methods, which borrow it, aren't wholly independent. The cell's size wasn't tested. Relaxation volumes come from the coarse mesh, and were up to 12% off for five interstitials, and probably about 20% for copper's vacancy, though one doubtful test gave 50%.", "doubts": ["With spin, r²SCAN makes this crystal ferromagnetic, though PBEsol doesn't. These runs leave that out."], "host": {"name": "Pd", "structure": "face-centred cubic", "space_group": "Fm-3m (225)", "r²SCAN lattice constants, Å": [3.915, 3.915, 3.915], "r²SCAN bulk modulus, under a uniform stretch with no relaxation, GPa": 184, "supercell": "108 sites, about 12 Å or more from their images"}, "forms": {"as an interstitial": {"solution energy, eV": {"from F₂ gas": {"static": {"r²SCAN": 0.95, "r²SCAN+rVV10": 0.99, "PBEsol": 1.7, "RPBE": 1.35}, "with zero-point energies": {"r²SCAN": 0.98, "r²SCAN+rVV10": 1.01, "PBEsol": 1.73, "RPBE": 1.38}}, "from HF, leaving H₂": {"static": {"r²SCAN": 3.77, "r²SCAN+rVV10": 3.81, "PBEsol": 4.5, "RPBE": 4.05}, "with zero-point energies": {"r²SCAN": 3.72, "r²SCAN+rVV10": 3.75, "PBEsol": 4.45, "RPBE": 4.0}}}, "agreement": "r²SCAN, r²SCAN+rVV10, PBEsol and RPBE put the static solution energy from F₂ gas from 0.95 to 1.70 eV, a spread of 79% of r²SCAN's value.", "log₁₀ of the solubility in this form": {"under F₂": {"100 °C": {"r²SCAN": -17.1, "r²SCAN+rVV10": -17.6, "PBEsol": -27.3, "RPBE": -22.7}, "400 °C": {"r²SCAN": -11.3, "r²SCAN+rVV10": -11.5, "PBEsol": -16.9, "RPBE": -14.3}, "800 °C": {"r²SCAN": -8.5, "r²SCAN+rVV10": -8.6, "PBEsol": -12.0, "RPBE": -10.4}}, "under HF and H₂": {"100 °C": {"r²SCAN": -54.5, "r²SCAN+rVV10": -55.0, "PBEsol": -64.4, "RPBE": -58.4}, "400 °C": {"r²SCAN": -32.2, "r²SCAN+rVV10": -32.4, "PBEsol": -37.6, "RPBE": -34.3}, "800 °C": {"r²SCAN": -21.7, "r²SCAN+rVV10": -21.8, "PBEsol": -25.1, "RPBE": -23.0}}}, "r²SCAN's lowest form": {"form": "The guest lies 1.69 Å from the nearest site, which is one of Pd.", "guest's nearest atoms' distances, Å": {"Pd": [2.06, 2.06, 2.06, 2.06]}, "guest's Bader charge, e": -0.63, "guest's Bader volume, Å³": 8.1, "quanta of the guest's vibrations, meV": [40, 40, 40], "relaxation volume, Å³": 16.8, "strain energy of the fixed cell, eV": 0.1, "atoms around the guest (x y z from it, Å)": "Pd 1.19 1.19 1.19; Pd -1.19 -1.19 1.19; Pd 1.19 -1.19 -1.19; Pd -1.19 1.19 -1.19; Pd 0.98 0.98 -2.94; Pd -0.98 -0.98 -2.94; Pd 0.98 -0.98 2.94; Pd -0.98 0.98 2.94; Pd -2.94 0.98 0.98; Pd 2.94 -0.98 0.98; Pd 0.98 -2.94 0.98; Pd -0.98 2.94 0.98; Pd -2.94 -0.98 -0.98; Pd 2.94 0.98 -0.98; Pd 0.98 2.94 -0.98; Pd -0.98 -2.94 -0.98"}}, "at a vacancy": {"lone vacancy's formation energy, eV": {"r²SCAN": 1.2, "r²SCAN+rVV10": 1.35, "PBEsol": 1.44, "RPBE": 1.02}, "solution energy, with the making of the vacancy, eV": {"from F₂ gas": {"static": {"r²SCAN": -0.14, "r²SCAN+rVV10": -0.14, "PBEsol": 0.39, "RPBE": 0.17}, "with zero-point energies": {"r²SCAN": -0.15, "r²SCAN+rVV10": -0.16, "PBEsol": 0.37, "RPBE": 0.16}}, "from HF, leaving H₂": {"static": {"r²SCAN": 2.68, "r²SCAN+rVV10": 2.68, "PBEsol": 3.19, "RPBE": 2.87}, "with zero-point energies": {"r²SCAN": 2.59, "r²SCAN+rVV10": 2.58, "PBEsol": 3.09, "RPBE": 2.78}}}, "binding energy, eV": {"static": {"r²SCAN": 2.29, "r²SCAN+rVV10": 2.48, "PBEsol": 2.75, "RPBE": 2.2}, "with zero-point energies": {"r²SCAN": 2.33, "r²SCAN+rVV10": 2.52, "PBEsol": 2.79, "RPBE": 2.25}}, "agreement": "r²SCAN, r²SCAN+rVV10, PBEsol and RPBE put the static binding energy from 2.20 to 2.75 eV, a spread of 24% of r²SCAN's value.", "log₁₀ of the vacancies per host atom that would trap half of the guests": {"100 °C": {"r²SCAN": -33.1, "r²SCAN+rVV10": -35.7, "PBEsol": -39.4, "RPBE": -32.0}, "400 °C": {"r²SCAN": -19.3, "r²SCAN+rVV10": -20.7, "PBEsol": -22.8, "RPBE": -18.7}, "800 °C": {"r²SCAN": -12.9, "r²SCAN+rVV10": -13.8, "PBEsol": -15.1, "RPBE": -12.5}}, "log₁₀ of the solubility in this form, with vacancies in equilibrium": {"under F₂": {"100 °C": {"r²SCAN": -0.2, "r²SCAN+rVV10": -0.2, "PBEsol": -7.3, "RPBE": -4.4}, "400 °C": {"r²SCAN": -0.9, "r²SCAN+rVV10": -0.9, "PBEsol": -4.9, "RPBE": -3.3}, "800 °C": {"r²SCAN": -1.2, "r²SCAN+rVV10": -1.2, "PBEsol": -3.6, "RPBE": -2.7}}, "under HF and H₂": {"100 °C": {"r²SCAN": -37.6, "r²SCAN+rVV10": -37.5, "PBEsol": -44.4, "RPBE": -40.2}, "400 °C": {"r²SCAN": -21.8, "r²SCAN+rVV10": -21.8, "PBEsol": -25.6, "RPBE": -23.2}, "800 °C": {"r²SCAN": -14.4, "r²SCAN+rVV10": -14.4, "PBEsol": -16.7, "RPBE": -15.3}}}, "in r²SCAN": {"form": "The guest is on a site of Pd, 0.33 Å from its centre.", "guest's nearest atoms' distances, Å": {"Pd": [2.52, 2.52, 2.52, 2.77, 2.77, 2.77, 2.77, 2.77, 2.77, 3.01, 3.01, 3.01]}, "guest's Bader charge, e": -0.68, "guest's Bader volume, Å³": 10.4, "quanta of the guest's vibrations, meV": [10, 10, 16], "relaxation volume, Å³": -2.7, "strain energy of the fixed cell, eV": 0.0, "atoms around the guest (x y z from it, Å)": "Pd -1.78 1.78 -0.19; Pd 0.19 1.78 1.78; Pd -1.78 -0.19 1.78; Pd -1.76 -2.14 -0.19; Pd 2.14 1.76 -0.19; Pd 0.19 1.76 -2.14; Pd -1.76 -0.19 -2.14; Pd 0.19 -2.14 1.76; Pd 2.14 -0.19 1.76; Pd 2.12 -2.12 -0.19; Pd 0.19 -2.12 -2.12; Pd 2.12 -0.19 -2.12"}}}, "run_times": ["a perfect crystal, relaxed in r²SCAN in VASP, 3 runs (1 atoms): 55 to 82 s each on 32 vCPUs (AMD EPYC).", "a perfect crystal, relaxed in PBEsol in VASP, 2 runs (1 atoms): 44 to 87 s each on 32 vCPUs (AMD EPYC).", "a perfect crystal, relaxed in RPBE in VASP, 2 runs (1 atoms): 51 to 67 s each on 32 vCPUs (AMD EPYC).", "a perfect crystal, relaxed in r²SCAN+rVV10 in VASP, 2 runs (1 atoms): 38 to 64 s each on 32 vCPUs (AMD EPYC).", "a reference gas, relaxed in r²SCAN in VASP, with its vibrations, 3 runs (2 atoms): 197 to 355 s each on 16 vCPUs (AMD EPYC, Intel Xeon).", "a reference gas, relaxed in PBEsol in VASP, with its vibrations, 3 runs (2 atoms): 142 to 195 s each on 16 vCPUs (AMD EPYC, Intel Xeon).", "a reference gas, relaxed in RPBE in VASP, with its vibrations, 3 runs (2 atoms): 90 to 153 s each on 16 vCPUs (AMD EPYC).", "a reference gas, relaxed in r²SCAN+rVV10 in VASP, with its vibrations, 3 runs (2 atoms): 550 to 829 s each on 16 vCPUs (AMD EPYC).", "single points in r²SCAN and r²SCAN+rVV10 in VASP, with Bader charges by critic2, and r²SCAN's levels on the fine mesh, 6 runs (107 to 109 atoms): 2,719 to 5,989 s each on 32 vCPUs (AMD EPYC, Intel Xeon).", "a PBEsol single point in VASP, on the coarse mesh, 6 runs (107 to 109 atoms): 579 to 961 s each on 16 vCPUs (AMD EPYC, Intel Xeon).", "a RPBE single point in VASP, on the coarse mesh, 6 runs (107 to 109 atoms): 672 to 1,474 s each on 16 vCPUs (AMD EPYC, Intel Xeon).", "a search for forms and paths with the learned potential PET-OMat-S 1.0, which only proposes structures (109 atoms): 192 s on 8 vCPUs (AMD EPYC).", "a search for forms and paths with the learned potential PET-MAD-S 1.6, which only proposes structures (109 atoms): 447 s on 8 vCPUs (AMD EPYC).", "the choice of the next runs, with any further paths from the learned potential PET-OMat-S 1.0, 8 runs: 1 to 3 s each on 4 vCPUs (AMD EPYC, Intel Xeon).", "a r²SCAN single point in VASP, to screen a proposed structure, 8 runs (108 to 109 atoms): 943 to 1,419 s each on 16 vCPUs (AMD EPYC, Intel Xeon).", "a r²SCAN relaxation in VASP, with the guest's force constants, 3 runs (108 to 109 atoms): 1,551 to 2,553 s each on 32 vCPUs (AMD EPYC).", "a r²SCAN search for a saddle in VASP, with the guest's force constants and a descent to its ends, 3 runs (109 atoms): 2,379 to 8,874 s each on 32 vCPUs (AMD EPYC, Intel Xeon).", "a r²SCAN search for a saddle in VASP, from an elastic band, with the guest's force constants and a descent to its ends, 2 runs (109 atoms): 11,404 to 28,401 s each on 32 vCPUs (AMD EPYC).", "PBEsol single points in VASP, with and without spin, 3 runs (108 to 109 atoms): 2,060 to 3,063 s each on 16 vCPUs (AMD EPYC, Intel Xeon).", "a search for single sites' forms with the learned potential PET-MAD-S 1.6, which only proposes structures (107 atoms): 170 s on 4 vCPUs (AMD EPYC).", "a search for single sites' forms with the learned potential PET-OMat-S 1.0, which only proposes structures (107 atoms): 77 s on 4 vCPUs (AMD EPYC).", "a r²SCAN relaxation in VASP (107 atoms): 1,907 s on 32 vCPUs (AMD EPYC).", "a search for the guest's forms at a vacancy with the learned potential PET-OMat-S 1.0, which only proposes structures (108 atoms): 96 s on 8 vCPUs (AMD EPYC).", "a search for the guest's forms at a vacancy with the learned potential PET-MAD-S 1.6, which only proposes structures (108 atoms): 171 s on 8 vCPUs (AMD EPYC)."]}